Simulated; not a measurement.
{"formula": "SrScO(BO3)", "space_group": "Pnma", "property": "lattice thermal conductivity", "of": {"temperature_K": 300}, "method": {"name": "the phonons' Boltzmann equation with three-phonon, four-phonon and isotope scattering, and wave-like tunnelling between branches, on forces from r²SCAN", "program": "The DFT code, phono3py 4.13 and FourPhonon 1.3, with our own scripts for the force constants", "known_error": "In our test of r²SCAN near 300 K on 44 crystals that are bonded in three dimensions, it lay typically 13% above single crystals' measured values and 50% above polycrystals', and one in ten was off by a factor of 2."}, "notes": ["The crystal is taken as perfectly ordered, and any mixing of its elements on one kind of site, as in a solid solution, would usually lower the conductivity, and greatly if their masses differ widely.", "The conductivity is a mean over directions, for the perfect lattice as it is at 0 K, whether or not that survives to this temperature.", "The force constants were fitted to the forces in 50 randomly displaced supercells, with Born charges found by perturbation theory with r²SCAN.", "The strongest bonds set the cubic forces' share, which says little of a loosely held atom.", "The carriers' medians are weighted by the heat that each mode carries, and that of the free path needn't be the product of the other two. These medians follow whichever modes still carry the heat, so more scattering can raise them.", "The carriers' speed along a direction is only its part that way, and the figures that name no direction are of the mean.", "Branches are counted from the lowest at each wavevector.", "The phonons' mesh has 195 wavevectors, and a listed mode's share of the heat is that of all its equivalent wavevectors together. The modes nearest Γ also stand for the longer waves that the mesh misses, so their shares, and those of the lowest frequencies, depend on the mesh.", "Tunnelling between branches is in the conductivity, and is left out of the shares of the heat and of the medians.", "Wavevectors q are in the reciprocal axes of the conventional cell.", "The remaining notes are on the crystal's structure and ground state.", "The gap in r²SCAN is typically 20 to 30% too narrow, by our tests."], "values": {"conductivity_W_per_m_K": 5.4, "conductivity_by_axis_W_per_m_K": {"a": 4.0, "b": 8.1, "c": 4.0}, "isotopically_pure_conductivity_W_per_m_K": 5.5, "conductivity_in_100_nm_grains_W_per_m_K": 4.1, "conductivity_by_axis_within_one_100_nm_grain_W_per_m_K": {"a": 3.0, "b": 6.4, "c": 2.9}, "frequency_below_which_heat_is_carried_in_100_nm_grains_cm-1": {"50%": 90, "90%": 223}, "percent_of_heat_by_the_lowest_three_branches_in_100_nm_grains": 45, "lattice_thermal_diffusivity_mm2_per_s": 2.3, "isochoric_heat_capacity_MJ_per_m3_K": 2.31, "heat_carriers": {"median_free_path_nm": 21, "median_speed_km_per_s": 3.1, "median_lifetime_ps": 6.9, "percent_of_heat_capacity_that_carries_half_the_heat": 1.5}, "heat_carriers_along_the_best_direction": {"median_speed_km_per_s": 2.6, "median_lifetime_ps": 6.1, "percent_of_heat_capacity_that_carries_half_the_heat": 1.4}, "heat_carriers_along_the_worst_direction": {"median_speed_km_per_s": 2.6, "median_lifetime_ps": 8.5, "percent_of_heat_capacity_that_carries_half_the_heat": 0.45}, "frequency_below_which_heat_is_carried_cm-1": {"50%": 74, "90%": 195}, "percent_of_heat_by_frequency_cm-1": {"0 to 50": 25, "50 to 100": 41, "100 to 150": 16, "150 to 200": 7, "200 to 250": 4, "250 to 300": 3, "over 300": 3}, "percent_of_heat_by_branch": {"1": 23, "2": 17, "3": 14, "4": 6, "5": 4, "6": 4, "7 to 84": 31}, "modes_that_carry_the_most_heat": [{"branch": 1, "at": "q = (1/3, 1/13, 1/5)", "equivalent_wavevectors": 8, "frequency_cm-1": 50, "speed_km_per_s": 3.6, "lifetime_ps": 15, "percent_of_heat": 2.8}, {"branch": 3, "at": "q = (0, 1/13, 1/5)", "equivalent_wavevectors": 4, "frequency_cm-1": 60, "speed_km_per_s": 5.6, "lifetime_ps": 12, "percent_of_heat": 2.5}, {"branch": 1, "at": "q = (0, 1/13, 0)", "equivalent_wavevectors": 2, "frequency_cm-1": 17, "speed_km_per_s": 2.4, "lifetime_ps": 110, "percent_of_heat": 2.5}, {"branch": 1, "at": "q = (0, 1/13, 1/5)", "equivalent_wavevectors": 4, "frequency_cm-1": 38, "speed_km_per_s": 3.9, "lifetime_ps": 21, "percent_of_heat": 2.2}, {"branch": 2, "at": "q = (0, 0, 1/5)", "equivalent_wavevectors": 2, "frequency_cm-1": 31, "speed_km_per_s": 4.3, "lifetime_ps": 31, "percent_of_heat": 2.0}, {"branch": 3, "at": "q = (0, 1/13, 0)", "equivalent_wavevectors": 2, "frequency_cm-1": 48, "speed_km_per_s": 6.1, "lifetime_ps": 13, "percent_of_heat": 2.0}, {"branch": 2, "at": "q = (0, 1/13, 0)", "equivalent_wavevectors": 2, "frequency_cm-1": 23, "speed_km_per_s": 3.3, "lifetime_ps": 46, "percent_of_heat": 2.0}, {"branch": 1, "at": "q = (1/3, 1/13, 2/5)", "equivalent_wavevectors": 8, "frequency_cm-1": 58, "speed_km_per_s": 4.0, "lifetime_ps": 10, "percent_of_heat": 1.9}], "heat_capacity_weighted_anharmonic_linewidth_percent_of_frequency": 2.0, "cubic_forces_at_classical_thermal_displacements_percent_of_harmonic": 14, "four_phonon_percent_of_heat_carrying_phonons_scattering": 8, "tunnelling_percent_of_conductivity": 7}, "structure": {"cell": {"a": 10.746, "b": 3.389, "c": 9.623}, "sites": [["Sr", "4c", 0.0913, 0.25, 0.1544], ["Sc", "4c", 0.11, 0.25, 0.5596], ["B", "4c", 0.1954, 0.25, 0.8595], ["O", "4c", -0.007, 0.25, 0.3878], ["O", "4c", 0.0704, 0.25, 0.8845], ["O", "4c", 0.2435, 0.25, 0.7264], ["O", "4c", 0.2759, 0.25, 0.9734]], "relaxed_in": "r²SCAN", "starting_structure": "a guess, made by putting other elements into a known structure and scaling its cell"}, "ground_state": {"method": "r²SCAN", "program": "dft", "energy_above_hull_meV_per_atom": 31, "magnetic_order": "none"}, "notes_on_the_results": {"notes": ["The conductivity would be 10% higher without four-phonon scattering, and 1% lower in the relaxation-time approximation.", "Our own correction for the longest sound waves, which phono3py's mesh samples poorly, gives 12% of the conductivity.", "The grains' walls are taken to scatter every phonon. The conductivity in grains includes 0.39 W/(m K) of tunnelling, which was calculated again with the walls' scattering added to the modes' widths. The values by axis within one grain include tunnelling.", "Tunnelling isn't calculated again for the mean values without four-phonon scattering and with one isotope of each element, but is held at 0.39 W/(m K).", "By the fitted force constants, the lowest optical mode at Γ is 59 cm⁻¹, moving the atoms mostly along b, with 57% of its kinetic energy on Sr, 27% on O and 16% on Sc; and the lowest mode of the waves that double the cell, at q = (0, 0, 1/2), is 36 cm⁻¹, moving the atoms mostly along b, with 45% of its kinetic energy on Sr, 30% on O and 22% on Sc. Under 40 cm⁻¹ the fit can be off by tens of cm⁻¹, and can hide a weak instability. A mode can be low because its atoms are heavy, so these shares needn't show which atom is held most loosely.", "A separate calculation of its harmonic spectrum, by frozen waves, found no imaginary mode at its own wavevectors."]}, "run_times": {"this_property": ["Drawing of randomly displaced supercells: 4 s on 4 vCPUs (AMD EPYC).", "r²SCAN single point, 54 runs: from 8 s (140 atoms, 1 k-point) to 36 s (140 atoms, 2×2×2 k-mesh) on 16 vCPUs (AMD EPYC), summing to 16 min.", "r²SCAN DFPT permittivity and Born charges with their ground state (28 atoms, 32 k-points, further k-points of its own for the field's response): 19 s on 16 vCPUs (AMD EPYC).", "phono3py and FourPhonon, phonon Boltzmann transport with three-phonon scattering and randomly sampled four-phonon processes, after a fit of force constants to given forces (28 atoms, 195 three-phonon q-points): 5.5 min on 16 vCPUs (Intel Xeon).", "Together these used 5.8 vCPU-hours."]}}